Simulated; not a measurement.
{"property": "how strain changes a point defect's energies", "host": "monoclinic HfO2", "formula": "HfO2", "defect": "Rh on a site of Hf", "symbol": "Rh_Hf", "method": "Plane-wave PAW DFT, in a supercell of 144 sites with one k-point away from Γ, Gaussian smearing of 0.01 eV and no symmetry, at 0 K and without vibrations, dispersion or spin–orbit coupling. Each charge starts from its own lowest site, structure and spin, which a search of many sites, rebonded shapes and random moves had found in r²SCAN and HSE06, without strain. HSE06 relaxed the atoms to 0.005 eV/Å without strain, and to 0.01 at each strain of the series. DD-r²SCAN and r²SCAN each moved the atoms again, without strain. Each method has its own lattice and elastic constants, and its cutoff's middle is 510 eV in HSE06, 570 eV in DD-r²SCAN and 570 eV in r²SCAN. DD-r²SCAN is a dielectric-dependent global hybrid on r²SCAN, whose 22.0% of exact exchange is the inverse of r²SCAN's optical permittivity. Each relaxed cell was searched for lower electronic states, with an open shell's net spin held. A strained one starts from the unstrained structure and magnetic order, so another form may come lower under strain. Dipoles come from the stress less the perfect supercell's, averaged over the defect's own symmetry. Charged formation energies have Kumagai and Oba's correction, with r²SCAN's static permittivity and its slope in the strain. Their dipoles take the band edge's own slope, in place of the program's estimated offset.", "known_error": "Against measurements, and as a share of their mean size, HSE06 missed the volumes of 12 dopants in Si, Ge, GaAs and diamond by 20% on average, the pressure shifts of 16 levels in Si, Ge, GaAs and InP by 19%, and the traceless dipoles of 6 defects in Si and diamond by 26%, with every clear sign right. Most of those levels' shifts are largely the band's own. No other host was checked, and so no oxide or nitride.", "definitions": "Strain and stress are positive in tension. The conventional cell's a lies along x and its b in the plane of x and y, and tensors are listed as xx, yy, zz, yz, xz and xy. The elastic dipole is minus the formation energy's slope in the strain, with the atoms' chemical potentials fixed. The relaxation volume is that energy's slope in the pressure, where 1 Å³ is 6.24 meV/GPa. It's the crystal's change of volume at a fixed number of sites. An atom's listed neighbours are only its nearest, and may leave out bonds that are over about a tenth longer. A charged defect's values depend on where its electrons go, and have the Fermi level tied to the valence band's top unless they name the conduction band. Where a strain splits either edge, dipoles and slopes take its mean, while the series takes the highest valence state and the lowest conduction one. Under biaxial strain the crystal is a film on the named plane with a free face, and under uniaxial stress a bar along the named direction with free sides, both by linear elasticity. The values hold only for the printed form and its copies under the host's symmetry. Any form on an unlike site or along an unlike bond wasn't strained, though it can lie close in energy and have slopes of the other sign.", "notes": ["At the charge +1: Another spin lay close in the search, so the spin is uncertain.", "By the search it can also take the charge -5, -3, -2 and +2, at which it wasn't strained.", "All the methods share a supercell and k-point that needn't have the host's symmetry. Where an unpaired electron has nearly equal orbitals to choose from, that can pick one or turn the dipole."], "host_crystal": {"space_group": "P2_1/c", "a_b_c_Å": {"HSE06": [5.127, 5.174, 5.302], "DD-r²SCAN": [5.102, 5.164, 5.274], "r²SCAN": [5.113, 5.182, 5.295]}, "β_in_HSE06_degrees": 99.6, "volume_per_atom_Å3": {"HSE06": 11.56, "DD-r²SCAN": 11.42, "r²SCAN": 11.53}, "bulk_modulus_GPa": {"HSE06": 209, "DD-r²SCAN": 202, "r²SCAN": 195}, "elastic_constants_in_HSE06_GPa": {"C11": 358, "C12": 180, "C13": 107, "C15": 45, "C22": 421, "C23": 174, "C25": -9, "C33": 305, "C35": 2, "C44": 97, "C46": -11, "C55": 101, "C66": 141}, "band_gap_eV": {"HSE06": 5.72, "DD-r²SCAN": 6.59, "r²SCAN": 4.59}, "gap_under_pressure_meV_per_GPa": {"HSE06": 0.4, "DD-r²SCAN": 7.8, "r²SCAN": 5.4}, "dipole_to_add_per_unit_charge_for_the_conduction_band_in_HSE06_eV": [0.9, 1.7, -2.1, 0.0, -2.7, 0.0]}, "states": [{"charge": 1, "net_spin_μB": 2, "structure_in_HSE06": {"point_group_within_0.04_Å": "1", "in_words": "One Rh has 6 O at 1.84 to 2.14 Å, and lies 0.29 Å from a site of Hf, which in the perfect crystal has 7 neighbours at a mean 2.15 Å. The host's other largest moves are O by 0.32 Å and O by 0.30 Å. The largest moments, in μB, are 1.12 on Rh, 0.43 on O and 0.11 on O.", "nearest_atoms_Å": ["Rh 0.00 0.00 0.00", "O 0.89 -1.34 -0.89", "O 1.58 1.06 0.11", "O 0.62 -0.70 1.65", "O -1.11 1.40 0.96", "O -1.62 -1.14 0.66", "O -0.76 1.22 -1.58", "O -1.41 -1.32 -2.09"]}, "Bader_charges_and_volumes_in_HSE06": "Rh +1.92 e and 10.4 Å³; the perfect host's Hf +2.77 e and 9.8 Å³; the perfect host's O -1.39 e and 12.5 Å³", "elastic_dipole_eV": {"HSE06": [-4.6, -7.5, 2.8, 2.1, 4.1, 6.8], "DD-r²SCAN": [-5.1, -7.9, 2.0, 2.1, 4.0, 7.0], "r²SCAN": [-6.0, -6.4, -1.2, 0.4, 2.1, 4.6]}, "relaxation_volume_Å3": {"HSE06": -1.7, "DD-r²SCAN": -2.0, "r²SCAN": -3.3}, "relaxation_volume_with_the_Fermi_level_at_the_conduction_band_Å3": {"HSE06": -1.6, "DD-r²SCAN": -0.7, "r²SCAN": -2.5}, "slopes_of_the_formation_energy": {"meV_per_%_of_biaxial_strain": {"(0 0 1)": {"HSE06": 160, "DD-r²SCAN": 161, "r²SCAN": 119}}, "meV_per_%_of_strain_under_uniaxial_stress": {"[1 0 0]": {"HSE06": 40, "DD-r²SCAN": 41, "r²SCAN": 44}}}}, {"charge": 0, "net_spin_μB": 1, "structure_in_HSE06": {"point_group_within_0.04_Å": "1", "in_words": "One Rh has 6 O at 1.89 to 2.19 Å, and lies 0.26 Å from a site of Hf, which in the perfect crystal has 7 neighbours at a mean 2.15 Å. The largest moments, in μB, are 0.70 on Rh and 0.13 on O.", "nearest_atoms_Å": ["Rh 0.00 0.00 0.00", "O 1.58 1.03 0.10", "O 0.70 -0.80 1.64", "O 0.98 -1.46 -0.91", "O -1.12 1.43 0.97", "O -1.61 -1.13 0.70", "O -0.76 1.27 -1.62"]}, "Bader_charges_and_volumes_in_HSE06": "Rh +1.74 e and 11.1 Å³", "elastic_dipole_eV": {"HSE06": [-2.6, -8.5, 0.2, 0.2, 2.8, 4.8], "DD-r²SCAN": [-3.1, -8.5, -1.2, 0.2, 1.2, 3.8], "r²SCAN": [-1.2, -7.2, 1.5, 0.1, 2.7, 4.9]}, "relaxation_volume_Å3": {"HSE06": -1.9, "DD-r²SCAN": -2.1, "r²SCAN": -0.7}, "slopes_of_the_formation_energy": {"meV_per_%_of_biaxial_strain": {"(0 0 1)": {"HSE06": 123, "DD-r²SCAN": 108, "r²SCAN": 107}}, "meV_per_%_of_strain_under_uniaxial_stress": {"[1 0 0]": {"HSE06": 8, "DD-r²SCAN": 2, "r²SCAN": -2}}}}, {"charge": -1, "net_spin_μB": 0, "structure_in_HSE06": {"point_group_within_0.1_Å": "1", "in_words": "One Rh has 6 O at 1.97 to 2.23 Å, and lies 0.29 Å from a site of Hf, which in the perfect crystal has 7 neighbours at a mean 2.15 Å. The host's other largest moves are O by 0.32 Å.", "nearest_atoms_Å": ["Rh 0.00 0.00 0.00", "O 1.70 -1.00 0.04", "O 0.70 0.80 1.66", "O -1.13 -1.44 0.96", "O 1.03 1.53 -0.96", "O -1.66 1.20 0.69", "O -0.75 -1.27 -1.67", "O -1.39 1.33 -2.10"]}, "Bader_charges_and_volumes_in_HSE06": "Rh +1.45 e and 12.1 Å³", "elastic_dipole_eV": {"HSE06": [2.6, -6.4, -0.7, -0.1, 1.9, -4.3], "DD-r²SCAN": [3.7, -6.6, 1.2, -0.2, 1.6, -4.3], "r²SCAN": [3.8, -5.7, 1.2, -0.1, 1.6, -4.2]}, "relaxation_volume_Å3": {"HSE06": -0.3, "DD-r²SCAN": 1.2, "r²SCAN": 1.2}, "relaxation_volume_with_the_Fermi_level_at_the_conduction_band_Å3": {"HSE06": -0.4, "DD-r²SCAN": -0.1, "r²SCAN": 0.3}, "slopes_of_the_formation_energy": {"meV_per_%_of_biaxial_strain": {"(0 0 1)": {"HSE06": 38, "DD-r²SCAN": 46, "r²SCAN": 35}}, "meV_per_%_of_strain_under_uniaxial_stress": {"[1 0 0]": {"HSE06": -42, "DD-r²SCAN": -54, "r²SCAN": -51}}}}], "levels": [{"transition": "(+1/0)", "above_the_valence_band_eV": {"HSE06": 0.89, "DD-r²SCAN": 1.24, "r²SCAN": 0.55}, "growth_of_its_distance_from_the_valence_band_meV_per_GPa": {"HSE06": -1, "DD-r²SCAN": -1, "r²SCAN": 17}, "growth_of_its_distance_from_the_conduction_band_meV_per_GPa": {"HSE06": 2, "DD-r²SCAN": 9, "r²SCAN": -11}}, {"transition": "(0/-1)", "above_the_valence_band_eV": {"HSE06": 1.78, "DD-r²SCAN": 2.21, "r²SCAN": 1.31}, "growth_of_its_distance_from_the_valence_band_meV_per_GPa": {"HSE06": 10, "DD-r²SCAN": 20, "r²SCAN": 12}, "growth_of_its_distance_from_the_conduction_band_meV_per_GPa": {"HSE06": -10, "DD-r²SCAN": -13, "r²SCAN": -6}}], "agreement_of_the_methods": "Each of the defect's volumes and slopes has 3 methods. Of the 13 that aren't close to zero, they differ on the sign of 3 (the volume of the charge -1, the shift of (+1/0) from the valence band and the shift of (+1/0) from the conduction band), and their range is a median 51% of the largest size. They differ on the order of the charges' volumes.", "series_in_HSE06": {"hydrostatic_pressure": {"volume_change_%": [-1.5, 0.0, 1.5], "pressure_GPa": [3.05, 0.0, -3.16], "band_gap_eV": [5.732, 5.718, 5.723], "charge_+1": {"change_in_formation_energy_meV": [-38, 0, 22], "the_same_at_the_conduction_band_meV": [-24, 0, 27], "mean_distance_from_Rh_to_its_4_nearest_O_Å": [1.916, 1.917, 1.921]}, "charge_0": {"change_in_formation_energy_meV": [-44, 0, 41], "mean_distance_from_Rh_to_its_5_nearest_O_Å": [2.006, 1.996, 2.001]}, "charge_-1": {"change_in_formation_energy_meV": [7, 0, 16], "mean_distance_from_Rh_to_its_5_nearest_O_Å": [2.041, 2.05, 2.059]}, "(+1/0)_above_the_valence_band_eV": [0.884, 0.89, 0.909], "(0/-1)_above_the_valence_band_eV": [1.833, 1.782, 1.758]}, "biaxial_strain_on_(0 0 1)": {"strain_%": [-2.0, -1.0, 0.0, 1.0, 2.0], "stress_GPa": [-8.91, -4.41, 0.0, 4.24, 8.28], "volume_change_per_unit_strain": 1.08, "band_gap_eV": [5.882, 5.782, 5.718, 5.67, 5.63], "rise_of_the_valence_top_beyond_its_mean_slope_meV": [-37, -8, 0, -7, -28], "charge_+1": {"change_in_formation_energy_meV": [-387, -176, 0, 143, 255], "the_same_at_the_conduction_band_meV": [-224, -112, 0, 95, 166], "mean_distance_from_Rh_to_its_4_nearest_O_Å": [1.904, 1.91, 1.917, 1.923, 1.929]}, "charge_0": {"change_in_formation_energy_meV": [-281, -132, 0, 102, 182], "mean_distance_from_Rh_to_its_5_nearest_O_Å": [1.978, 1.986, 1.996, 2.022, 2.034]}, "charge_-1": {"change_in_formation_energy_meV": [-66, -38, 0, 38, 75], "mean_distance_from_Rh_to_its_5_nearest_O_Å": [2.03, 2.04, 2.05, 2.06, 2.07]}, "(+1/0)_above_the_valence_band_eV": [0.997, 0.934, 0.89, 0.85, 0.817], "(0/-1)_above_the_valence_band_eV": [1.996, 1.876, 1.782, 1.718, 1.675]}, "uniaxial_stress_along_[1 0 0]": {"strain_%": [-1.0, 0.0, 1.0], "stress_GPa": [-2.48, 0.0, 2.59], "volume_change_per_unit_strain": 0.49, "band_gap_eV": [5.737, 5.718, 5.7], "charge_+1": {"change_in_formation_energy_meV": [-40, 0, 38], "the_same_at_the_conduction_band_meV": [-21, 0, 20], "mean_distance_from_Rh_to_its_4_nearest_O_Å": [1.915, 1.917, 1.918]}, "charge_0": {"change_in_formation_energy_meV": [-6, 0, 9], "mean_distance_from_Rh_to_its_5_nearest_O_Å": [1.992, 1.996, 1.999]}, "charge_-1": {"change_in_formation_energy_meV": [43, 0, -40], "mean_distance_from_Rh_to_its_5_nearest_O_Å": [2.046, 2.05, 2.053]}, "(+1/0)_above_the_valence_band_eV": [0.925, 0.89, 0.861], "(0/-1)_above_the_valence_band_eV": [1.831, 1.782, 1.733]}}, "run_times": ["HSE06 relaxation and search for lower states of the perfect supercell, in the DFT code (144 atoms): 42 s on one H200.", "HSE06 relaxation and search for lower states, in the DFT code, 3 runs (144 atoms): 51 to 97 s each on one H100.", "HSE06 relaxations and searches for lower states under strain of the perfect supercell, in the DFT code, 2 runs (144 atoms): 76 to 92 s each on one H200.", "HSE06 relaxations and searches for lower states under strain of the perfect supercell, in the DFT code (144 atoms): 138 s on one H100.", "HSE06 relaxations and searches for lower states under strain, in the DFT code, 3 runs (144 atoms): 336 to 561 s each on one H100.", "DD-r²SCAN relaxation and search for lower states of the perfect supercell, in the DFT code (144 atoms): 56 s on one H200.", "DD-r²SCAN relaxation and search for lower states, in the DFT code, 3 runs (144 atoms): 80 to 140 s each on one H100.", "r²SCAN relaxation and search for lower states of the perfect supercell, in the DFT code (144 atoms): 178 s on 16 vCPUs (AMD EPYC).", "r²SCAN relaxation and search for lower states, in the DFT code, 3 runs (144 atoms): 355 to 693 s each on 16 vCPUs (AMD EPYC, Intel Xeon)."]}